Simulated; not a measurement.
{"material": "Imma Zn₂SnO₄(101) [spinel (111)] on P6₃/mmc MoS₂(0001)", "family": "junctions of semiconductors and insulators", "design": {"substrate": "MoS2", "film": "Zn2SnO4", "fit": 1}, "method": "One abrupt interface between two stoichiometric slabs in vacuum, at 0 K, with the film strained to the substrate. Indices are on the axes of each space group's standard setting. Each crystal was relaxed beforehand in r²SCAN+rVV10 in VASP. The learned potential PET-MAD ranked its faces and endings, and with D3 chose the arrangement, and but for magnetic metals and some other magnets set the film's thinning and inner displacements and each slab's far face, which DFT holds as they are. r²SCAN+rVV10 in our DFT code (PAW, 480 eV, dipole correction) relaxed up to 6 Å on each side of the interface, and the same atoms of each slab alone, for up to three pairs of endings. The values are those of the pair with the highest work of separation less the cost of its two cuts, which is the potential's less what the bare slabs gain in DFT. Band edges are those of the unstrained bulk crystals in HSE06, plus any spin–orbit shift from r²SCAN in VASP, lined up by the atoms' potentials in each slab's middle, and followed to the interface along any field there.", "check_against_measurements": {"summary": "The valence offsets were compared with published measurements on 103 pairs, whatever face was measured, and the conduction offsets on 40, many of them derived from measured gaps. They were 0.91 and 0.93 eV off (root mean square). Half of the valence offsets were within 0.38 eV, but 19 missed by over 1 eV, and the worst by 3.9 eV. Sorted afterwards, those with a face that is said to be made neutral by a partly filled plane, or with a warning of a field, did no better than predicting no change, and those with a gap of over 6 eV were about 1.2 eV off. The work and the dipole are unchecked. About a fifth of the library was added after this comparison: most of its magnets, ordered alloys and semimetals, every crystal of over 24 atoms, and those with Pr, Nd or a noble gas.", "properties": {"valence offset": {"bar": "missed, with a mean error in a change of 0.92 eV, against a bar of 0.35 and 1.76 for predicting no change", "least_change_taken_as_resolved": "0.95 eV"}, "conduction offset": {"bar": "missed, with a mean error in a change of 0.70 eV, against a bar of 0.35 and 1.42 for predicting no change", "least_change_taken_as_resolved": "0.95 eV"}}}, "known_limit": "Our DFT code often warns that a k-mesh, which is shifted off Γ, lacks the crystal's symmetry. For 107 bulk crystals with that warning, the HSE06 gaps were within 0.1 eV of VASP's. Its effect on the slabs is untested.", "warnings": ["Zn₂SnO₄ is a small ordered cell, which stands for a crystal whose mixed atoms are usually disordered. Its gap and band edges may differ from a random one's by a few tenths of an eV.", "Nothing tests how far the two crystals would react in time, or whether this interface could be grown. Other faces, endings or oxygen contents can give very different values."], "caution": "Some of these results are doubtful; see the notes after them.", "substrate": {"formula": "MoS2", "space_group": "P6_3/mmc", "lattice_lengths_A": [3.175, 3.175, 12.402], "face": "(0001)", "cells_in_the_ending": 1, "outer_planes_before_relaxing": "S, Mo at 1.6 Å", "on_the_relaxed_bare_face": "each element's outermost atom lies at a depth of 0.0 Å for S and 1.6 Å for Mo", "hse06_gap_eV": 1.45, "r2scan_rvv10_gap_without_spin_orbit_coupling_eV": 1.01, "spin_orbit_coupling_included": true, "bare_ionisation_energy_eV": 5.73, "bare_electron_affinity_eV": 4.29}, "film": {"formula": "Zn2SnO4", "space_group": "Imma", "lattice_lengths_A": [5.984, 6.236, 8.66], "face": "(101)", "cells_in_the_ending": 2, "outer_planes_before_relaxing": "Zn, Zn₂ at 0.7 Å, O₈ at 1.3 Å, Zn₂Sn₄ at 2.5 Å", "on_the_relaxed_bare_face": "each element's outermost atom lies at a depth of 0.0 Å for Zn, 0.1 Å for O and 1.2 Å for Sn", "note": "The lattice lengths are the unstrained crystal's, and the bare levels the strained film's.", "hse06_gap_eV": 2.82, "r2scan_rvv10_gap_without_spin_orbit_coupling_eV": 1.53, "spin_orbit_coupling_included": true, "bare_ionisation_energy_eV": 7.78, "bare_electron_affinity_eV": 4.97}, "fit": "2 cells of Zn₂SnO₄(101) on 8 of MoS₂(0001), with [1-1-1] along [11-20], in 69.8 Å² and 236 atoms; the film is strained by +4.5% and +1.8% in the plane and −2.5% along its normal", "values": {"valence_offset_eV": -0.17, "conduction_offset_eV": 1.2, "work_of_separation_J_per_m2": 0.45, "shortest_distance_across_A": 2.49, "interface_dipole_eV": 1.88, "alignment": "straddling (type I), with the lower conduction edge in MoS₂ and the higher valence edge in MoS₂"}, "standard_errors": {}, "definitions": {"valence_offset_eV": "The film's valence edge less the substrate's.", "conduction_offset_eV": "The film's conduction edge less the substrate's.", "work_of_separation_J_per_m2": "The energy to part the interface into two relaxed slabs, with the film still strained.", "shortest_distance_across_A": "The shortest distance between an atom of the substrate and one of the film.", "interface_dipole_eV": "How far joining raises the film's levels against the substrate's, from where a common vacuum level puts them."}, "search": ["the learned potential PET-MAD, with D3's dispersion, relaxed 32 placings, and has a work of separation of 0.57 J/m² for this one", "MoS₂ ends, before relaxing and in one cell of its face, in S, Mo at 1.6 Å", "Zn₂SnO₄(101) is made neutral by a partly filled outer plane, and ends, before relaxing and in 2 cells of its face, in Zn, Zn₂ at 0.7 Å, O₈ at 1.3 Å, Zn₂Sn₄ at 2.5 Å", "Zn₂SnO₄'s indices are on its ordered cell's axes, and its (101) is the (111) face of its parent spinel"], "other_endings": [], "bonding": "shortest distance across 2.49 Å (Zn–S, the film's atom first); contacts within 1.17 times their covalent radii and 0.7 Å of both atoms' shortest: Zn–S 4.3 per nm² at 2.49–2.64 Å", "structure": {"cell_A": [[6.35, 0.0, 0.0], [0.0, 10.998, 0.0], [0.0, 0.0, 60.48]], "symbols": "S Mo S S Mo S S Mo S S Mo S S Mo S S Mo S S Mo S S Mo S S Mo S S Mo S S Mo S S Mo S S Mo S S Mo S S Mo S S Mo S S Mo S S Mo S S Mo S S Mo S S Mo S S Mo S S Mo S S Mo S S Mo S S Mo S S Mo S S Mo S S Mo S S Mo S S Mo S S Mo S Zn Zn Zn O O O O O O O O Zn Sn Sn Zn Sn Sn O O O O O O O O Zn Zn Zn Zn Zn Zn O O O O O O O O Zn Sn Sn Zn Sn Sn O O O O O O O O Zn Zn Zn Zn Zn Zn O O O O O O O O Zn Sn Sn Zn Sn Sn O O O O O O O O Zn Zn Zn Zn Zn Zn O O O O O O O O Zn Sn Sn Zn Sn Sn O O O O O O O O Zn Zn Zn Zn Zn Zn O O O O O O O O Zn Sn Sn Zn Sn Sn O O O O O O O O Zn Zn Zn", "substrate_atoms": 96, "positions_from_the_learned_potential_A": [[1.59, 0.92, 6.8], [6.35, 1.83, 8.36], [1.59, 0.92, 9.91], [-0.0, 1.83, 12.96], [1.59, 0.92, 14.52], [-0.0, 1.83, 16.07], [1.59, 0.92, 19.16], [-0.0, 1.83, 20.72], [1.59, 0.92, 22.27], [6.34, 1.83, 25.26], [1.58, 0.92, 26.82], [6.35, 1.84, 28.38], [4.76, 0.92, 6.8], [3.17, 1.83, 8.36], [4.76, 0.92, 9.91], [3.17, 1.83, 12.96], [4.76, 0.92, 14.52], [3.17, 1.83, 16.07], [4.76, 0.92, 19.16], [3.17, 1.83, 20.72], [4.76, 0.92, 22.27], [3.17, 1.83, 25.27], [4.76, 0.9, 26.83], [3.16, 1.84, 28.37], [3.17, 3.67, 6.8], [1.59, 4.58, 8.36], [3.17, 3.67, 9.91], [1.59, 4.58, 12.96], [3.17, 3.67, 14.52], [1.59, 4.58, 16.07], [3.17, 3.67, 19.16], [1.59, 4.58, 20.72], [3.17, 3.67, 22.27], [1.58, 4.6, 25.27], [3.17, 3.67, 26.81], [1.58, 4.57, 28.38], [1.59, 6.42, 6.8], [6.35, 7.33, 8.36], [1.59, 6.42, 9.91], [-0.0, 7.33, 12.96], [1.59, 6.42, 14.52], [-0.0, 7.33, 16.07], [1.59, 6.42, 19.16], [-0.0, 7.33, 20.72], [1.59, 6.42, 22.27], [6.34, 7.34, 25.29], [1.58, 6.43, 26.85], [6.34, 7.34, 28.42], [6.35, 3.67, 6.8], [4.76, 4.58, 8.36], [6.35, 3.67, 9.91], [4.76, 4.58, 12.96], [6.35, 3.67, 14.52], [4.76, 4.58, 16.07], [6.35, 3.67, 19.16], [4.76, 4.58, 20.72], [6.35, 3.67, 22.27], [4.75, 4.6, 25.28], [6.34, 3.66, 26.82], [4.75, 4.58, 28.38], [4.76, 6.42, 6.8], [3.17, 7.33, 8.36], [4.76, 6.42, 9.91], [3.17, 7.33, 12.96], [4.76, 6.42, 14.52], [3.17, 7.33, 16.07], [4.76, 6.42, 19.16], [3.17, 7.33, 20.72], [4.76, 6.42, 22.27], [3.17, 7.34, 25.29], [4.75, 6.43, 26.85], [3.17, 7.34, 28.42], [3.17, 9.17, 6.8], [1.59, 10.08, 8.36], [3.17, 9.17, 9.91], [1.59, 10.08, 12.96], [3.17, 9.16, 14.52], [1.59, 10.08, 16.07], [3.17, 9.16, 19.16], [1.59, 10.08, 20.72], [3.17, 9.16, 22.27], [1.58, 10.07, 25.3], [3.18, 9.16, 26.86], [1.58, 10.09, 28.39], [6.35, 9.17, 6.8], [4.76, 10.08, 8.36], [6.35, 9.17, 9.91], [4.76, 10.08, 12.96], [-0.0, 9.16, 14.52], [4.76, 10.08, 16.07], [-0.0, 9.16, 19.16], [4.76, 10.08, 20.72], [-0.0, 9.16, 22.27], [4.75, 10.07, 25.28], [6.33, 9.16, 26.86], [4.76, 10.09, 28.41], [0.91, 10.48, 53.68], [4.25, 8.49, 52.84], [1.19, 3.08, 52.87], [4.29, 6.65, 52.64], [5.98, 9.42, 52.83], [1.27, 1.11, 52.87], [2.83, 3.92, 52.7], [2.54, 9.54, 52.86], [5.86, 3.95, 52.73], [1.05, 6.75, 52.66], [4.34, 1.17, 52.59], [5.84, 0.31, 51.41], [2.77, 0.31, 51.6], [1.1, 8.46, 51.59], [2.68, 5.74, 51.86], [5.86, 5.76, 51.69], [4.33, 3.04, 51.7], [1.16, 10.35, 50.58], [4.43, 4.77, 50.5], [5.97, 7.57, 50.45], [2.79, 2.04, 50.46], [4.24, 10.41, 50.48], [2.58, 7.63, 50.47], [1.09, 5.01, 50.52], [5.78, 2.09, 50.45], [4.25, 8.49, 49.9], [1.07, 3.12, 49.92], [4.31, 1.23, 49.21], [1.21, 6.61, 49.26], [1.32, 10.26, 48.49], [4.5, 4.76, 48.49], [1.28, 8.33, 47.92], [2.97, 0.26, 47.92], [4.45, 2.83, 47.92], [6.15, 5.76, 47.92], [5.91, 0.27, 47.95], [2.74, 5.77, 47.95], [4.34, 8.52, 47.94], [1.16, 3.02, 47.94], [2.83, 2.05, 46.81], [6.01, 2.05, 46.82], [4.42, 10.3, 46.82], [6.01, 7.55, 46.81], [2.83, 7.55, 46.82], [1.25, 4.8, 46.82], [4.5, 1.09, 45.69], [1.33, 6.59, 45.69], [2.93, 9.33, 45.68], [6.1, 3.83, 45.68], [1.21, 1.28, 45.7], [5.87, 9.34, 45.7], [4.39, 6.78, 45.7], [2.69, 3.84, 45.7], [1.17, 10.34, 45.14], [4.34, 4.85, 45.14], [1.29, 2.94, 44.41], [4.47, 8.44, 44.41], [4.59, 1.04, 43.69], [1.42, 6.54, 43.69], [4.55, 10.11, 43.12], [6.24, 2.04, 43.12], [1.37, 4.61, 43.12], [3.07, 7.54, 43.12], [2.83, 2.05, 43.15], [6.01, 7.55, 43.15], [1.26, 10.29, 43.14], [4.43, 4.79, 43.14], [6.1, 3.83, 42.01], [2.93, 3.83, 42.01], [1.34, 1.08, 42.01], [2.93, 9.33, 42.01], [6.1, 9.33, 42.01], [4.52, 6.58, 42.01], [1.42, 2.87, 40.89], [4.6, 8.36, 40.89], [6.2, 0.11, 40.88], [3.02, 5.61, 40.88], [4.48, 3.05, 40.9], [2.79, 0.12, 40.9], [1.31, 8.55, 40.9], [5.96, 5.62, 40.9], [4.44, 1.12, 40.34], [1.27, 6.62, 40.34], [4.56, 4.72, 39.61], [1.39, 10.22, 39.61], [1.51, 2.81, 38.88], [4.69, 8.31, 38.88], [1.47, 0.88, 38.32], [3.16, 3.82, 38.32], [4.65, 6.38, 38.32], [6.34, 9.32, 38.32], [6.1, 3.83, 38.35], [2.93, 9.33, 38.35], [4.53, 1.07, 38.34], [1.36, 6.57, 38.34], [3.03, 5.61, 37.21], [6.2, 5.61, 37.21], [4.61, 2.86, 37.21], [6.2, 0.11, 37.21], [3.03, 0.11, 37.21], [1.44, 8.36, 37.21], [4.69, 4.64, 36.09], [1.52, 10.14, 36.09], [3.12, 1.89, 36.08], [6.3, 7.39, 36.08], [1.41, 4.83, 36.1], [6.06, 1.9, 36.1], [4.58, 10.33, 36.1], [2.89, 7.4, 36.1], [1.37, 2.91, 35.55], [4.53, 8.4, 35.46], [1.47, 6.56, 34.76], [4.69, 0.94, 34.8], [4.78, 4.64, 34.1], [1.63, 10.04, 34.08], [4.77, 2.71, 33.57], [0.1, 5.56, 33.55], [1.62, 8.15, 33.49], [3.28, 0.06, 33.54], [3.07, 5.6, 33.58], [6.24, 0.09, 33.58], [1.49, 2.83, 33.53], [4.64, 8.35, 33.48], [0.01, 7.39, 32.15], [3.17, 7.38, 32.32], [1.57, 4.67, 32.47], [3.19, 1.84, 32.5], [6.29, 1.86, 32.47], [4.74, 10.11, 32.32], [1.64, 6.38, 31.35], [4.79, 0.97, 31.41], [0.12, 3.62, 31.25], [3.19, 9.2, 31.27], [4.73, 6.49, 31.34], [3.02, 3.66, 31.31], [1.52, 1.12, 31.3], [6.25, 9.22, 31.31], [4.72, 4.62, 31.08], [1.53, 10.15, 31.1], [1.7, 2.73, 30.2]], "relaxed_positions_A": [[1.59, 0.92, 6.8], [6.35, 1.83, 8.36], [1.59, 0.92, 9.91], [0.0, 1.83, 12.96], [1.59, 0.92, 14.52], [0.0, 1.83, 16.07], [1.59, 0.92, 19.16], [0.0, 1.83, 20.72], [1.59, 0.92, 22.27], [6.33, 1.83, 25.32], [1.58, 0.92, 26.87], [6.35, 1.84, 28.43], [4.76, 0.92, 6.8], [3.17, 1.83, 8.36], [4.76, 0.92, 9.91], [3.17, 1.83, 12.96], [4.76, 0.92, 14.52], [3.17, 1.83, 16.07], [4.76, 0.92, 19.16], [3.17, 1.83, 20.72], [4.76, 0.92, 22.27], [3.17, 1.83, 25.32], [4.76, 0.9, 26.89], [3.16, 1.84, 28.42], [3.17, 3.67, 6.8], [1.59, 4.58, 8.36], [3.17, 3.67, 9.91], [1.59, 4.58, 12.96], [3.17, 3.67, 14.52], [1.59, 4.58, 16.07], [3.17, 3.67, 19.16], [1.59, 4.58, 20.72], [3.17, 3.67, 22.27], [1.58, 4.61, 25.33], [3.17, 3.67, 26.86], [1.58, 4.58, 28.43], [1.59, 6.42, 6.8], [6.35, 7.33, 8.36], [1.59, 6.42, 9.91], [0.0, 7.33, 12.96], [1.59, 6.42, 14.52], [0.0, 7.33, 16.07], [1.59, 6.42, 19.16], [0.0, 7.33, 20.72], [1.59, 6.42, 22.27], [6.34, 7.34, 25.36], [1.58, 6.44, 26.91], [6.34, 7.34, 28.48], [6.35, 3.67, 6.8], [4.76, 4.58, 8.36], [6.35, 3.67, 9.91], [4.76, 4.58, 12.96], [6.35, 3.67, 14.52], [4.76, 4.58, 16.07], [6.35, 3.67, 19.16], [4.76, 4.58, 20.72], [6.35, 3.67, 22.27], [4.75, 4.61, 25.33], [6.34, 3.67, 26.86], [4.75, 4.58, 28.43], [4.76, 6.42, 6.8], [3.17, 7.33, 8.36], [4.76, 6.42, 9.91], [3.17, 7.33, 12.96], [4.76, 6.42, 14.52], [3.17, 7.33, 16.07], [4.76, 6.42, 19.16], [3.17, 7.33, 20.72], [4.76, 6.42, 22.27], [3.17, 7.34, 25.35], [4.75, 6.43, 26.91], [3.17, 7.34, 28.48], [3.17, 9.17, 6.8], [1.59, 10.08, 8.36], [3.17, 9.17, 9.91], [1.59, 10.08, 12.96], [3.17, 9.16, 14.52], [1.59, 10.08, 16.07], [3.17, 9.16, 19.16], [1.59, 10.08, 20.72], [3.17, 9.16, 22.27], [1.58, 10.07, 25.35], [3.18, 9.17, 26.91], [1.58, 10.1, 28.45], [6.35, 9.17, 6.8], [4.76, 10.08, 8.36], [6.35, 9.17, 9.91], [4.76, 10.08, 12.96], [0.0, 9.16, 14.52], [4.76, 10.08, 16.07], [0.0, 9.16, 19.16], [4.76, 10.08, 20.72], [0.0, 9.16, 22.27], [4.76, 10.07, 25.35], [6.33, 9.17, 26.92], [4.76, 10.09, 28.48], [0.91, 10.48, 53.67], [4.25, 8.49, 52.83], [1.18, 3.08, 52.85], [4.29, 6.64, 52.63], [5.97, 9.42, 52.82], [1.27, 1.11, 52.85], [2.83, 3.92, 52.69], [2.54, 9.54, 52.85], [5.86, 3.95, 52.72], [1.04, 6.74, 52.65], [4.33, 1.17, 52.58], [5.83, 0.31, 51.4], [2.77, 0.31, 51.59], [1.1, 8.46, 51.57], [2.67, 5.74, 51.85], [5.86, 5.76, 51.68], [4.33, 3.04, 51.69], [1.16, 10.35, 50.57], [4.43, 4.77, 50.49], [5.96, 7.57, 50.44], [2.79, 2.04, 50.45], [4.24, 10.41, 50.47], [2.57, 7.63, 50.46], [1.09, 5.01, 50.51], [5.77, 2.09, 50.44], [4.25, 8.49, 49.89], [1.06, 3.12, 49.91], [4.31, 1.23, 49.19], [1.21, 6.61, 49.24], [1.32, 10.26, 48.48], [4.49, 4.76, 48.48], [1.28, 8.33, 47.91], [2.97, 0.26, 47.91], [4.45, 2.83, 47.91], [6.14, 5.76, 47.91], [5.91, 0.27, 47.94], [2.73, 5.77, 47.94], [4.33, 8.51, 47.93], [1.16, 3.02, 47.93], [2.83, 2.05, 46.8], [6.0, 2.05, 46.8], [4.42, 10.3, 46.8], [6.01, 7.55, 46.8], [2.83, 7.55, 46.8], [1.24, 4.8, 46.8], [4.5, 1.09, 45.68], [1.32, 6.59, 45.68], [2.92, 9.33, 45.67], [6.1, 3.83, 45.67], [1.21, 1.28, 45.69], [5.86, 9.34, 45.69], [4.38, 6.78, 45.69], [2.69, 3.84, 45.69], [1.17, 10.34, 45.13], [4.34, 4.84, 45.13], [1.29, 2.94, 44.4], [4.46, 8.44, 44.4], [4.59, 1.04, 43.67], [1.41, 6.53, 43.67], [4.55, 10.1, 43.11], [6.24, 2.04, 43.11], [1.37, 4.61, 43.11], [3.06, 7.54, 43.11], [2.83, 2.05, 43.14], [6.01, 7.55, 43.14], [1.26, 10.29, 43.13], [4.43, 4.79, 43.13], [6.1, 3.83, 42.0], [2.93, 3.83, 42.0], [1.34, 1.08, 42.0], [2.93, 9.33, 42.0], [6.1, 9.33, 42.0], [4.51, 6.58, 42.0], [1.42, 2.87, 40.88], [4.59, 8.36, 40.88], [6.2, 0.11, 40.87], [3.02, 5.61, 40.87], [4.48, 3.05, 40.89], [2.79, 0.12, 40.89], [1.31, 8.55, 40.89], [5.96, 5.62, 40.89], [4.44, 1.12, 40.33], [1.26, 6.62, 40.33], [4.56, 4.72, 39.6], [1.38, 10.22, 39.6], [1.51, 2.81, 38.87], [4.69, 8.31, 38.87], [1.47, 0.88, 38.31], [3.16, 3.82, 38.31], [4.64, 6.38, 38.31], [6.34, 9.31, 38.31], [6.1, 3.83, 38.34], [2.93, 9.33, 38.34], [4.53, 1.07, 38.33], [1.35, 6.57, 38.33], [3.02, 5.61, 37.2], [6.2, 5.61, 37.2], [4.61, 2.86, 37.2], [6.2, 0.11, 37.2], [3.02, 0.11, 37.2], [1.43, 8.36, 37.2], [4.69, 4.64, 36.07], [1.52, 10.14, 36.07], [3.12, 1.89, 36.07], [6.29, 7.39, 36.07], [1.4, 4.83, 36.09], [6.06, 1.9, 36.09], [4.58, 10.33, 36.09], [2.88, 7.4, 36.09], [1.38, 2.9, 35.55], [4.54, 8.39, 35.46], [1.47, 6.56, 34.77], [4.69, 0.94, 34.81], [4.78, 4.65, 34.12], [1.63, 10.04, 34.1], [4.77, 2.72, 33.54], [0.09, 5.57, 33.52], [1.61, 8.15, 33.47], [3.28, 0.05, 33.52], [3.07, 5.6, 33.56], [6.24, 0.08, 33.56], [1.48, 2.84, 33.52], [4.64, 8.35, 33.46], [-0.0, 7.39, 32.18], [3.17, 7.38, 32.3], [1.57, 4.67, 32.47], [3.18, 1.84, 32.52], [6.29, 1.85, 32.47], [4.74, 10.11, 32.31], [1.64, 6.38, 31.33], [4.79, 0.97, 31.38], [0.12, 3.62, 31.24], [3.2, 9.19, 31.25], [4.72, 6.5, 31.3], [3.02, 3.66, 31.31], [1.51, 1.11, 31.3], [6.24, 9.22, 31.28], [4.73, 4.62, 31.15], [1.53, 10.14, 31.16], [1.71, 2.72, 30.24]], "largest_force_eV_per_A": 0.072}, "notes_on_the_results": {"warnings": ["Zn₂SnO₄'s bare levels, and so the dipole, are those of its partly filled plane, and may be far from a real surface's. So may the line-up, where the crystals hardly bond.", "Alone, the slab of Zn₂SnO₄ has rearranged, moving an atom of Zn by 2.1 Å. Its bare levels are that slab's, and the work is measured against it."]}, "run_times": ["structure search with the learned potential PET-MAD and D3 (236 atoms): 696 s on 16 vCPUs (AMD EPYC).", "r²SCAN+rVV10 potentials and edges of a bulk crystal in our DFT code, 2 runs (6 to 14 atoms): 5 to 10 s each on 16 vCPUs (AMD EPYC, Intel Xeon).", "HSE06 band edges of a bulk crystal in our DFT code, 2 runs (6 to 14 atoms): 6 to 15 s each on 16 vCPUs (AMD EPYC).", "r²SCAN+rVV10 relaxation of a slab in our DFT code, 3 runs (96 to 236 atoms): 61 to 1,890 s each on 16 vCPUs (Intel Xeon).", "r²SCAN+rVV10 single point of a slab in our DFT code, 3 runs (96 to 236 atoms): 54 to 728 s each on 16 vCPUs (Intel Xeon)."]}